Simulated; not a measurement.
{"formula": "Li2Pd(OH)6·2H2O", "space_group": "P2_1/c", "property": "Bader charges", "method": {"name": "r²SCAN+rVV10, with Bader's analysis of the density", "program": "our DFT code", "known_error": "In our tests on over 100 crystals, our DFT code's and VASP's mean charges of an element differed by 0.01 e in the median, and by about 0.3 e at most, in perchlorates, where our DFT code's match a calculation with all the electrons."}, "notes": ["Sites are numbered by element in the order of the structure's list, and are given only where an element's atoms differ by 0.05 e or more.", "A Bader charge is not an oxidation state: in a salt it's usually smaller, and in an alloy it also counts how the atoms share the space.", "Our own script averages the atoms' charges, and gives any maximum of the density on a bond between two like atoms of a non-metal or metalloid to those atoms.", "The remaining notes are on the crystal's structure and ground state.", "In our tests on compounds of Rh, Ir, Pd, Pt or Au with oxygen or a halogen, the gap in r²SCAN+rVV10 was typically 30 to 50% narrower than HSE06's, which may itself be too wide."], "values": {"mean_charges_e": {"Li": 0.9, "Pd": 1.58, "O": -1.2, "H": 0.62}, "charges_of_unlike_sites_e": {"O1": -1.15, "O2": -1.15, "O3": -1.16, "O4": -1.33}, "mean_basin_volumes_Å3": {"Li": 3.0, "Pd": 10.8, "O": 15.3, "H": 1.7}}, "structure": {"cell": {"a": 5.887, "b": 10.23, "c": 5.875, "beta": 117.98}, "sites": [["Li", "4e", 0.3233, 0.061, 0.6549], ["Pd", "2a", 0, 0, 0], ["O", "4e", 0.0881, 0.1176, 0.7804], ["O", "4e", 0.2004, 0.1159, 0.3033], ["O", "4e", 0.3219, 0.6029, 0.6063], ["O", "4e", 0.3505, 0.6324, 0.1828], ["H", "4e", 0.0732, 0.6207, 0.8815], ["H", "4e", 0.1268, 0.2043, 0.2752], ["H", "4e", 0.288, 0.6934, 0.6361], ["H", "4e", 0.3542, 0.6253, 0.3552], ["H", "4e", 0.4694, 0.1333, 0.2938]], "relaxed_in": "r²SCAN+rVV10", "starting_structure": "a guess, made by putting other elements into another crystal's structure, and relaxing or resizing it with learned potentials"}, "ground_state": {"method": "r²SCAN+rVV10", "program": "our DFT code", "energy_above_hull_meV_per_atom": 0, "magnetic_order": "none"}, "run_times": {"this_property": ["Our DFT code, r²SCAN+rVV10 single point with Bader charges (42 atoms, 132 k-points): 27 s on 16 vCPUs (Intel Xeon)."]}}